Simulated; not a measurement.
{"formula": "SeAt", "space_group": "P-1", "property": "effective masses", "method": {"name": "r²SCAN+rVV10 without spin–orbit coupling or phonons, as the bare bands' conductivity masses, averaged over each edge's carriers at 300 K", "program": "The DFT code and BoltzTraP2 26.3.1", "known_error": "In our tests against HSE06 with spin–orbit coupling, r²SCAN's mean masses were 8% off for the electrons of 12 semiconductors and 13% off for the holes of nine, which were mostly too light."}, "notes": ["A carrier's mass is the harmonic mean over directions.", "The distance to the next band is the least at one k-point, among the states within 0.1 eV of the edge.", "Spin–orbit coupling on its heavy atoms can change the masses markedly.", "Coordinates of k are in the reciprocal axes of the conventional cell.", "The remaining notes are on the crystal's structure and ground state.", "Nearly all the compounds of At from which the hull is built are copies of like elements' compounds, so a missing competing phase is likelier than usual.", "Spin–orbit coupling, left out unless a result names it, is strong in At. In our r²SCAN tests it raised four astatides' formation energies by 0.2 eV per At atom, lowered KAtF₄'s by as much, and narrowed the astatides' gaps by up to 0.9 eV."], "caution": "Some of these results are doubtful; see the notes after them.", "values": {"electron_mass_mₑ": 0.33, "electron_masses_by_direction_mₑ": {"at 7° from [10−1]": 0.13, "at 29° from [101]": 0.88, "at 3° from the normal to the ac plane": 8.0}, "electron_mass_within_layers_mₑ": 0.27, "electron_density_of_states_mass_mₑ": 1.6, "effective_density_of_conduction_states_at_300_K_per_cm3": 5.2e+19, "conduction_bottom_at": "near k = (−0.26, 0.51, 0.14)", "distance_to_the_next_conduction_band_eV": 0.75, "hole_mass_mₑ": 0.17, "hole_masses_by_direction_mₑ": {"at 12° from c": 0.06, "at 30° from [1−11]": 1.1, "at 12° from the normal to the ac plane": 6.4}, "hole_mass_within_layers_mₑ": 0.12, "hole_density_of_states_mass_mₑ": 0.81, "effective_density_of_valence_states_at_300_K_per_cm3": 1.8e+19, "valence_top_at": "zone-boundary point k = (0.5, −0.5, 0)", "distance_to_the_next_valence_band_eV": 0.99}, "structure": {"cell": {"a": 4.603, "b": 6.436, "c": 6.609, "alpha": 94.46, "beta": 106.7, "gamma": 115.21}, "sites": [["Se", "2i", 0.2218, 0.4898, 0.1369], ["At", "1a", 0, 0, 0], ["At", "1g", 0, 0.5, 0.5]], "relaxed_in": "r²SCAN+rVV10", "starting_structure": "a guess, made by putting other elements into another crystal's structure, with its cell estimated from like compounds, by learned potentials and a fit to DFT's volumes"}, "ground_state": {"method": "r²SCAN+rVV10", "program": "dft", "energy_above_hull_meV_per_atom": 26, "magnetic_order": "none"}, "notes_on_the_results": {"notes": ["A check of the slopes at some points suggests that the interpolation makes the electrons about 10% too heavy.", "The remaining notes are on the crystal's structure and ground state.", "At its size, the gap in r²SCAN+rVV10 is typically 20 to 40% too narrow, by our tests, and can be under half the real one."]}, "run_times": {"this_property": ["r²SCAN+rVV10 single point with band energies, 5 runs (4 atoms, 140 k-points): from 14 s (bands at 163 k-points) to 20 s (bands at 263 k-points) on 16 vCPUs (Intel Xeon), summing to 79 s.", "r²SCAN+rVV10 single point with band energies (4 atoms, 140 k-points, bands at 1 k-point): 11 s on 4 vCPUs (AMD EPYC).", "BoltzTraP2, band interpolation and Boltzmann transport (4 atoms, 3 bands, 664 irreducible k-points): 15 s on 4 vCPUs (Intel Xeon).", "Together these used 23 vCPU-minutes."]}}